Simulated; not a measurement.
{"property": "ideal compressive strength", "host": "WC", "host_structure": "WC-type", "load": "compression along [2 -1 -1 0]", "series": ["Ideal strengths of WC-type WC", "The ideal strength of WC-type crystals in compression along [2 -1 -1 0]"], "definition": "The crystal is shortened along [2 -1 -1 0], which is z, with its atoms and the other five stresses relaxed. The stress and strain along z count as positive in compression. The x axis is along [0 0 0 1]. The ideal strength is the first peak of the true stress against the engineering strain, along a path that keeps the cell's periodicity and the symmetry that the load leaves. It is an upper bound for a crystal with no defects, and real ones usually fail far below it.", "method": "r²SCAN, PBEsol and RPBE each relaxed the crystal and followed its own path, in VASP 6.6.1 (a patched build), in a cell of 2 atoms with 9,261 k-points and Methfessel–Paxton smearing of 0.2 eV. All values are from plane waves to 600 eV and the PAW datasets W_sv_GW and C_GW_new. Stresses were corrected for the basis's Pulay stress. An optimiser of ours relaxed whatever the load's symmetry leaves free, until what was left should change the stress by about 1% or 0.02 GPa, though a point, even the peak, can be some 6% high where the crystal is about to give way. A fall of under 2% or 0.12 GPa isn't counted as a peak. The peak is the highest calculated point, so its strain can be off by half a step, and its stress can be about 2% low. The runs had no spin, and at the highest stress a start from parallel moments found no lower state. r²SCAN's path was tested near its highest stress, and further back if it was unstable there. The test took the phonons by finite displacements (Phonopy), at the 16 wavevectors of a supercell of 32 atoms with 216 k-points, and long waves in every direction from the elastic constants under that stress. It misses instabilities at other wavevectors, and any that has healed by that strain. Wavevectors are in the conventional cell's reciprocal vectors. There is no spin–orbit coupling, zero-point motion or temperature.", "known_errors": "Values of this sort haven't been checked against measurements. In a sample of cases, a finer k-mesh with less smearing moved most peaks by under 1%, but several metals' by up to 7%. Where a curve pauses, the mesh can also decide whether that pause counts as the first peak, and so change the value severalfold. Single points in a second code, our DFT code, on the same structures gave most peak stresses within 2%, and all over 1 GPa within 6%. A metal's first slope is less certain than its peak. ", "doubts": ["Some of these results are doubtful; see the notes after them."], "peak_stress_GPa": {"r2SCAN": null, "PBEsol": null, "RPBE": null}, "agreement": "Fewer than two methods gave a value.", "strain_at_the_peak_percent": {"r2SCAN": null, "PBEsol": null, "RPBE": null}, "how_the_path_ends": {"r2SCAN": "The stress hadn't clearly fallen at a strain of 30.0%, where the path was ended. Its highest was 329.7 GPa.", "PBEsol": "The stress hadn't clearly fallen at a strain of 30.0%, where the path was ended. Its highest was 332.1 GPa.", "RPBE": "The stress hadn't clearly fallen at a strain of 30.0%, where the path was ended. Its highest was 311.8 GPa."}, "earlier_instability": "In r²SCAN the path becomes unstable at about 20.9% strain and 218.6 GPa, which is 66% of its highest stress, by a soft phonon at q = (0.5, -0.25, 0.5). Beyond that the crystal would leave this path. It may fail there, or turn into a less symmetric form that carries more, which wasn't followed.", "unstrained_crystal": {"space_group": "P-6m2 (187)", "conventional_cell_to_which_the_indices_refer": {"r2SCAN": {"a_ang": 2.912, "c_ang": 2.836, "gamma": 120.0}, "PBEsol": {"a_ang": 2.899, "c_ang": 2.828, "gamma": 120.0}, "RPBE": {"a_ang": 2.933, "c_ang": 2.857, "gamma": 120.0}}, "modulus_under_this_load_from_the_elastic_constants_r2SCAN_GPa": 643, "the_same_from_a_parabola_through_the_path's_first_three_points_r2SCAN_GPa": 643, "structure_r2SCAN": {"cell_ang": [[0.0, 0.0, 2.912], [0.0, -2.522, -1.456], [2.836, 0.0, 0.0]], "atoms_ang": ["W 0.000 0.000 0.000", "C 1.418 -1.681 0.000"]}}, "path_r2SCAN": {"columns": ["strain_percent", "stress_GPa", "energy_meV_per_atom", "volume_change_percent", "strain_along_x_percent", "strain_along_y_percent", "the_W–C_bond_that_stretches_most_ang"], "rows": ["0.0 | 0.0 | 0.0 | 0.0 | 0.0 | 0.0 | 2.199", "0.8 | 5.31 | 1.4 | -0.5 | 0.1 | 0.2 | 2.194", "2.0 | 13.9 | 8.9 | -1.2 | 0.2 | 0.6 | 2.187", "4.0 | 30.1 | 37.7 | -2.4 | 0.5 | 1.1 | 2.175", "6.0 | 48.5 | 89.6 | -3.7 | 0.8 | 1.7 | 2.164", "8.0 | 69.9 | 168.5 | -4.9 | 1.1 | 2.2 | 2.154", "10.0 | 94.5 | 278.9 | -6.4 | 1.5 | 2.5 | 2.144", "12.0 | 120.4 | 424.4 | -7.6 | 1.8 | 3.2 | 2.137", "14.0 | 149.9 | 609.5 | -8.9 | 2.3 | 3.6 | 2.13", "16.0 | 181.5 | 838.2 | -10.1 | 2.8 | 4.2 | 2.125", "18.0 | 207.6 | 1112.3 | -10.8 | 3.7 | 4.8 | 2.13", "20.0 | 219.2 | 1416.7 | -10.7 | 5.6 | 5.7 | 2.15", "22.0 | 217.9 | 1740.0 | -9.7 | 8.3 | 6.9 | 2.182", "23.0 | 218.7 | 1903.9 | -9.3 | 9.9 | 7.2 | 2.205", "24.0 | 223.0 | 2073.8 | -8.9 | 11.5 | 7.5 | 2.228", "26.0 | 248.0 | 2445.4 | -9.3 | 13.4 | 8.1 | 2.254", "28.0 | 286.4 | 2871.1 | -9.8 | 14.6 | 9.4 | 2.269", "30.0 | 329.7 | 3374.3 | -9.8 | 16.9 | 10.2 | 2.304"]}, "tests_of_stability_r2SCAN": {"columns": ["strain_percent", "lowest_phonon", "stiffness_of_the_softest_long_wave_GPa"], "rows": ["20.0 | 3.16 THz at q = (0.5, -0.25, 0.5) | 52.8", "22.0 | 3.34i THz at q = (0.5, -0.25, 0.5) | -21.7", "23.0 | 5.26i THz at q = (0.5, -0.25, 0.5) | -48.6", "24.0 | 6.77i THz at q = (0.5, -0.25, 0.5) | -62.6", "26.0 | 10.55i THz at q = (0.5, -0.25, 0.5) | -86.3", "30.0 | 18.45i THz at q = (0.5, -0.25, 0.5) | -299.8"]}, "path_PBEsol_strain_percent_and_stress_GPa": "0.0 -0.02; 0.8 5.19; 2.0 13.6; 4.0 29.4; 6.0 47.5; 8.0 68.6; 10.0 92.4; 12.0 118.4; 14.0 147.1; 16.0 178.3; 18.0 202.5; 20.0 214.7; 21.0 215.8; 21.5 214.4; 22.0 214.3; 24.0 223.2; 26.0 251.2; 28.0 286.8; 30.0 332.1", "path_RPBE_strain_percent_and_stress_GPa": "0.0 0.01; 0.8 4.88; 2.0 12.8; 4.0 27.7; 6.0 44.7; 8.0 64.5; 10.0 87.3; 12.0 111.4; 14.0 139.1; 16.0 168.2; 18.0 192.0; 20.0 205.4; 21.0 205.2; 21.5 203.9; 22.0 203.6; 24.0 212.3; 26.0 232.0; 28.0 270.1; 30.0 311.8", "at_the_highest_stress_r2SCAN": {"space_group": "Amm2 (38)", "stresses_xx_yy_zz_yz_xz_xy_GPa_tension_positive": [0.29, -0.05, -329.7, 0.0, 0.0, 0.0], "bonds_in_the_cell_with_their_lengths_unstrained_and_here_ang": ["4 W–C: 2.20 to 2.30", "2 W–C: 2.20 to 2.27"], "new_neighbours_ang": ["1 W–W: 2.04", "1 C–C: 2.04"], "structure": {"cell_ang": [[0.0, 0.0, 2.038], [0.0, -2.779, -1.019], [3.316, 0.0, 0.0]], "atoms_ang": ["W 0.000 -0.153 0.000", "C 1.658 -1.700 0.000"]}}, "notes_on_the_results": {"doubts": ["In r²SCAN the structure changes abruptly, or the stress dips, just past 20.0% strain and 219.2 GPa, so its highest stress may be another form's.", "In PBEsol the structure changes abruptly, or the stress dips, just past 21.0% strain and 215.8 GPa, so its highest stress may be another form's.", "In RPBE the structure changes abruptly, or the stress dips, just past 20.0% strain and 205.4 GPa, so its highest stress may be another form's."]}, "run_times": ["r²SCAN relaxation of the crystal, in VASP (2 atoms): 256 s on 16 vCPUs (AMD EPYC).", "r²SCAN relaxations along the path, in VASP (2 atoms): 939 s on 16 vCPUs (AMD EPYC).", "r²SCAN single point at the peak, and a trial of moments, in VASP (2 atoms): 265 s on 16 vCPUs (AMD EPYC).", "r²SCAN phonons and stiffness of the unstrained crystal, in VASP (32 atoms): 1,684 s on 32 vCPUs (Intel Xeon).", "r²SCAN phonons and stiffness of the strained crystal, in VASP, 6 runs (32 atoms): 4,627 to 8,045 s each on 32 vCPUs (AMD EPYC).", "PBEsol relaxation of the crystal, in VASP (2 atoms): 64 s on 16 vCPUs (AMD EPYC).", "PBEsol relaxations along the path, in VASP (2 atoms): 766 s on 16 vCPUs (AMD EPYC).", "RPBE relaxation of the crystal, in VASP (2 atoms): 47 s on 16 vCPUs (AMD EPYC).", "RPBE relaxations along the path, in VASP (2 atoms): 687 s on 16 vCPUs (AMD EPYC)."]}